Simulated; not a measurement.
{"formula": "Y3Pt7Au2", "space_group": "R-3m", "property": "plasma frequency and Fermi velocity", "method": {"name": "r²SCAN", "program": "The DFT code and BoltzTraP2 26.3.1", "known_error": "In our tests on 28 metals, its plasma frequencies missed the measured ones by 13% in the median and were mostly too high, most of all in the magnets Fe and FeSn, at 1.7 and 2.6 times the measured."}, "notes": ["BoltzTraP2 interpolated the bands from 663 irreducible k-points. The sums over the Fermi surface are at 300 K, without spin–orbit coupling. The plasma frequency is Drude's, unscreened. All electrons are taken to have one mean free path λ, which isn't calculated. Correlations that make electrons heavier are left out."], "structure": {"cell": {"a": 5.419, "c": 26.531}, "sites": [["Y", "3a", 0, 0, 0], ["Y", "6c", 0, 0, 0.1395], ["Pt", "3b", 0, 0, 0.5], ["Pt", "18h", 0.1643, 0.8357, 0.2466], ["Au", "6c", 0, 0, 0.3336]], "relaxed_in": "r²SCAN", "starting_structure": "a guess, made by putting other elements into a known structure and scaling its cell"}, "values": {"plasma_frequency_eV": 2.95, "rms_fermi_velocity_1e5_m_per_s": 3.43, "resistivity_times_mean_free_path_1e-16_ohm_m2": 20.7, "lowest_plasma_frequency_eV": 2.81, "highest_plasma_frequency_eV": 3.02, "resistivity_times_mean_free_path_along_best_axis_1e-16_ohm_m2": 19.8, "resistivity_times_mean_free_path_along_worst_axis_1e-16_ohm_m2": 21.2}, "ground_state": {"method": "r²SCAN", "program": "dft", "energy_above_hull_meV_per_atom": 80, "magnetic_order": "none"}, "notes_on_the_results": {"notes": ["The plasma frequency is 3.02 eV in the ab plane and 2.81 along c, with a root mean square of 2.95. On their own k-mesh, these sums have 0.53 states per eV and atom at the Fermi level.", "The resistivity times λ is 21.2 × 10⁻¹⁶ Ω m² in the ab plane and 19.8 along c, with a harmonic mean of 20.7."]}, "run_times": {"this_property": ["r²SCAN single point with band energies, 7 runs (12 atoms, 242 k-points): from 8 s (bands at 48 k-points) to 33 s (bands at 663 k-points) on 16 vCPUs (AMD EPYC), summing to 2.5 min.", "BoltzTraP2, band interpolation and Boltzmann transport, 4 runs (12 atoms): from 3 s (7 bands, 48 irreducible k-points) to 7 s (8 bands, 663 irreducible k-points) on 4 vCPUs (AMD EPYC), summing to 19 s.", "Together these used 40 vCPU-minutes."]}}